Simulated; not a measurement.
{"formula": "FrAuS", "space_group": "Cmcm", "property": "band gap", "method": {"name": "HSE06, without phonons or spin–orbit coupling, but for the values that name the coupling", "program": "dft", "known_error": "In our tests on 150 semiconductors to which it gave 1 to 4 eV, HSE06 missed the measured gap by 0.3 eV on average, and was up to about 1 eV too narrow in ionic ones."}, "notes": ["HSE06's band edges were sought on its k-mesh, at points where the ground state's bands lie at or near their edges, and where its own levels pointed to a narrower gap. So a place that symmetry doesn't fix is usually taken from those bands, and is only rough.", "The change that spin–orbit coupling makes to the gap is from HSE06 made self-consistent with it.", "In our tests on 16 gaps under 4 eV, HSE06 with the coupling was 0.2 eV narrower than measured on average, and it can be 1 eV narrower in an ionic crystal.", "Coordinates of k are in the reciprocal axes of the conventional cell.", "The remaining notes are on the crystal's structure and ground state.", "Nearly all the compounds of Fr from which the hull is built are copies of like elements' compounds, so a missing competing phase is likelier than usual."], "structure": {"cell": {"a": 7.082, "b": 8.55, "c": 6.735}, "sites": [["Fr", "4c", 0, 0.375, 0.25], ["Au", "4a", 0, 0, 0], ["S", "4c", 0, 0.8133, 0.25]], "relaxed_in": "r²SCAN+rVV10", "starting_structure": "a guess, made by putting other elements into another crystal's structure, with its cell estimated from like compounds, by learned potentials and a fit to DFT's volumes"}, "values": {"band_gap_eV": 2.61, "gap_type": "indirect", "valence_top_at": "zone-boundary point k = (0, 1, 0)", "conduction_bottom_at": "near k = (0, 0.11, 0)", "least_direct_gap_eV": 2.8, "least_direct_gap_at": "near k = (0, 0.11, 0)", "band_gap_with_spin_orbit_eV": 2.5, "least_direct_gap_with_spin_orbit_eV": 2.68}, "ground_state": {"method": "r²SCAN+rVV10", "program": "dft", "energy_above_hull_meV_per_atom": 0, "band_gap_eV": 2.01, "band_gap_with_spin_orbit_eV": 1.9, "magnetic_order": "none"}, "run_times": {"this_property": ["HSE06 single point with band energies, 2 runs (6 atoms): 14 s (48 k-points, bands at 1 k-point) and 21 s (3×3×3 k-mesh, bands at 2 k-points) on 16 vCPUs (Intel Xeon).", "HSE06+SOC single point with band energies (6 atoms, 3×3×3 k-mesh, bands at 2 k-points): 4.5 min on 32 vCPUs (Intel Xeon).", "Together these used 2.6 vCPU-hours."]}}